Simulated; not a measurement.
{"formula": "ZnAlCr4S8", "space_group": "F-43m", "property": "plasma frequency and Fermi velocity", "method": {"name": "r²SCAN", "program": "The DFT code and BoltzTraP2 26.3.1", "known_error": "In our tests on 28 metals, its plasma frequencies missed the measured ones by 13% in the median and were mostly too high, most of all in the magnets Fe and FeSn, at 1.7 and 2.6 times the measured."}, "notes": ["BoltzTraP2 interpolated the bands from 45 irreducible k-points. The sums over the Fermi surface are at 300 K, without spin–orbit coupling. The plasma frequency is Drude's, unscreened. All electrons are taken to have one mean free path λ, which isn't calculated. Correlations that make electrons heavier are left out.", "These are the figures of the magnetic order that is given, and can change much with that order.", "The remaining notes are on the crystal's structure and ground state.", "Without a U, r²SCAN can turn an insulating sulfide or selenide with moments into a metal, as r²SCAN did GaV₄S₈ in our tests, though most such metals had no gap in HSE06 either.", "r²SCAN can give a metal moments that are too large, or that the real one lacks, and can choose the wrong order."], "structure": {"cell": {"a": 10.011}, "sites": [["Zn", "4a", 0, 0, 0], ["Al", "4c", 0.25, 0.25, 0.25], ["Cr", "16e", 0.6266, 0.6266, 0.6266], ["S", "16e", 0.3819, 0.3819, 0.3819], ["S", "16e", 0.8659, 0.8659, 0.8659]], "relaxed_in": "r²SCAN", "starting_structure": "a guess, made by putting other elements into another crystal's structure, and relaxing or resizing it with learned potentials"}, "values": {"plasma_frequency_eV": 2.3, "rms_fermi_velocity_1e5_m_per_s": 3.43, "resistivity_times_mean_free_path_1e-16_ohm_m2": 32.6, "spin_polarisation_of_current_percent": 57}, "ground_state": {"method": "r²SCAN", "program": "dft", "energy_above_hull_meV_per_atom": 20, "magnetic_order": "ferromagnetic"}, "notes_on_the_results": {"notes": ["The mean plasma frequency is 2.04 eV for the majority spin and 1.06 eV for the minority spin, which add in squares. In these sums the two spins have 0.27 and 0.04 states per eV and atom, with root-mean-square velocities of 3.23 and 4.69 × 10⁵ m/s. With one relaxation time, the current's spin polarisation is 57%, in favour of the majority spin.", "The remaining notes are on the crystal's structure and ground state.", "The ground state's Fermi level lies about 0.8 eV above a gap of about 0.9 eV, with 1 electron between them for every 14 atoms."]}, "run_times": {"this_property": ["r²SCAN single point with band energies, 3 runs (14 atoms, 7×7×7 k-mesh, spin-polarised): from 12 s (bands at 20 k-points) to 52 s (bands at 320 k-points) on 16 vCPUs (AMD EPYC), summing to 82 s.", "BoltzTraP2, band interpolation and Boltzmann transport, 2 runs (14 atoms, 8 bands): 4 s (20 irreducible k-points) and 4 s (45 irreducible k-points) on 4 vCPUs (Intel Xeon).", "Together these used 22 vCPU-minutes."]}}